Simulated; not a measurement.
{"formula": "Gd6CrSi2S14", "space_group": "P1", "property": "Bader charges", "method": {"name": "r²SCAN, with Bader's analysis of the density", "program": "our DFT code", "known_error": "In our tests on over 100 crystals, our DFT code's and VASP's mean charges of an element differed by 0.01 e in the median, and by about 0.3 e at most, in perchlorates, where our DFT code's match a calculation with all the electrons."}, "notes": ["Sites are numbered by element in the order of the structure's list, and are given only where an element's atoms differ by 0.05 e or more.", "A Bader charge is not an oxidation state: in a salt it's usually smaller, and in an alloy it also counts how the atoms share the space.", "Our own script averages the atoms' charges, and gives any maximum of the density on a bond between two like atoms of a non-metal or metalloid to those atoms.", "The remaining notes are on the crystal's structure and ground state.", "r²SCAN can choose the wrong magnetic order, or give one to a crystal that really has none."], "caution": "The crystal's structure or ground state is in some doubt; see the notes after the results.", "structure": {"cell": {"a": 5.679, "b": 9.876, "c": 9.969, "alpha": 119.41, "beta": 90.36, "gamma": 90.02}, "sites": [["Gd", "1a", 0, 0, 0], ["Gd", "1a", 0.0018, 0.5193, 0.1018], ["Gd", "1a", 0.0045, 0.41, 0.5095], ["Gd", "1a", 0.5039, 0.2888, 0.7445], ["Gd", "1a", 0.5055, 0.8745, 0.2325], ["Gd", "1a", 0.5072, 0.7675, 0.6424], ["Cr", "1a", 0.23, 0.6428, 0.8695], ["Si", "1a", 0.0946, 0.9754, 0.5389], ["Si", "1a", 0.5874, 0.3118, 0.2038], ["S", "1a", 0.2189, 0.3091, 0.2021], ["S", "1a", 0.2398, 0.1219, 0.4591], ["S", "1a", 0.2399, 0.7502, 0.3965], ["S", "1a", 0.2409, 0.0559, 0.7627], ["S", "1a", 0.4628, 0.8838, 0.9602], ["S", "1a", 0.4636, 0.5569, 0.0249], ["S", "1a", 0.4798, 0.4786, 0.6141], ["S", "1a", 0.7258, 0.978, 0.5417], ["S", "1a", 0.7321, 0.2314, 0.98], ["S", "1a", 0.7346, 0.1636, 0.2811], ["S", "1a", 0.735, 0.5372, 0.3465], ["S", "1a", 0.98, 0.8091, 0.1286], ["S", "1a", 0.9964, 0.7269, 0.7141], ["S", "1a", 0.9986, 0.4016, 0.786]], "relaxed_in": "r²SCAN", "starting_structure": "a guess, made by putting other elements into another crystal's structure, and relaxing or resizing it with learned potentials"}, "values": {"mean_charges_e": {"Gd": 1.95, "Cr": 1.2, "Si": 2.72, "S": -1.31}, "charges_of_unlike_sites_e": {"S1": -1.39, "S2": -1.34, "S3": -1.34, "S4": -1.34, "S5": -1.25, "S6": -1.25, "S7": -1.26, "S8": -1.39, "S9": -1.35, "S10": -1.34, "S11": -1.34, "S12": -1.27, "S13": -1.26, "S14": -1.25}, "mean_basin_volumes_Å3": {"Gd": 16.6, "Cr": 10.9, "Si": 5.3, "S": 26.2}}, "ground_state": {"method": "r²SCAN", "program": "our DFT code", "energy_above_hull_meV_per_atom": 0, "magnetic_order": "antiferromagnetic"}, "notes_on_the_results": {"notes": ["The remaining notes are on the crystal's structure and ground state.", "The crystal's relaxation began in space group P3 with 23 atoms in the primitive cell, and didn't keep that symmetry.", "Without a U, the gap in r²SCAN of a compound with moments on an open d shell can be several times too narrow."]}, "run_times": {"this_property": ["Our DFT code, r²SCAN single point with Bader charges (46 atoms, 64 k-points, spin-polarised): 27 min on 16 vCPUs (Intel Xeon)."]}}